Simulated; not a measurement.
{"series": "Ordered monolayers: R = 1H,1H,2H,2H-perfluorohexyl; bare Au(111); 2.29 molecules per nm²", "what_changes": "the head", "about": "These values are gathered from the members' own records, and the series may have further members that aren't given here. A pair of members is compared in the methods that have both. The methods disagree on it if two put it in opposite orders, each by more than any stated margin, and it's otherwise too close to tell if one is within that margin. Signs are counted likewise. A percentage is null where the mean size is within the margin. Agreement between methods doesn't show that they're right.", "quantities": [{"quantity": "the energy of the equation, per molecule, in eV", "methods_and_checks": ["Plane-wave PAW DFT in VASP 6.6.1, at 0 K with no vibrations. rev-vdW-DF2 relaxed the structures, and r²SCAN+rVV10, optB88-vdW and BEEF-vdW are single points on those. These calculations missed our marks against measured monolayers, as their changes of work function are off by 69 to 87%, mostly too negative, and their energies are unchecked. A second, harder search of 55 random layers found a packing over 0.1 eV lower for 3 of them, by up to 0.3 eV (16%). It moved their changes of work function, which depend strongly on the packing, by about 0.14 eV (12%) on average, and by up to 1.6 eV."], "members": [{"member": "R–COOH → RCOO* + ½ H₂", "rev-vdW-DF2": -0.15, "r²SCAN+rVV10": -0.34, "optB88-vdW": -0.47, "BEEF-vdW": 0.08}, {"member": "R–PO(OH)₂ → RPO₃H* + ½ H₂", "rev-vdW-DF2": -0.8, "r²SCAN+rVV10": -1.05, "optB88-vdW": -1.14, "BEEF-vdW": -0.47}, {"member": "R–SH → RS* + ½ H₂", "rev-vdW-DF2": -1.07, "r²SCAN+rVV10": -1.29, "optB88-vdW": -1.28, "BEEF-vdW": -0.58}], "agreement": {"margin": 0.1, "all methods": {"on_each_member's_sign": {"agree": 2, "disagree": 0, "too_close_to_tell": 1}, "on_each_pair's_order": {"agree": 3, "disagree": 0}}, "r²SCAN+rVV10 against rev-vdW-DF2": {"on_each_member's_sign": {"agree": 3, "disagree": 0}, "on_each_pair's_order": {"agree": 3, "disagree": 0}, "mean_difference": -0.22, "mean_absolute_difference_as_percent_of_the_mean_size": 32.7, "mean_absolute_difference_in_changes_between_members_as_percent_of_their_mean_size": 6.5}, "optB88-vdW against rev-vdW-DF2": {"on_each_member's_sign": {"agree": 3, "disagree": 0}, "on_each_pair's_order": {"agree": 3, "disagree": 0}, "mean_difference": -0.29, "mean_absolute_difference_as_percent_of_the_mean_size": 43.1, "mean_absolute_difference_in_changes_between_members_as_percent_of_their_mean_size": 14.1}, "BEEF-vdW against rev-vdW-DF2": {"on_each_member's_sign": {"agree": 2, "disagree": 0, "too_close_to_tell": 1}, "on_each_pair's_order": {"agree": 3, "disagree": 0}, "mean_difference": 0.35, "mean_absolute_difference_as_percent_of_the_mean_size": 52.0, "mean_absolute_difference_in_changes_between_members_as_percent_of_their_mean_size": 28.3}}}, {"quantity": "the change of work function, in eV", "methods_and_checks": ["Plane-wave PAW DFT in VASP 6.6.1, at 0 K with no vibrations. rev-vdW-DF2 relaxed the structures, and r²SCAN+rVV10, optB88-vdW and BEEF-vdW are single points on those. These calculations missed our marks against measured monolayers, as their changes of work function are off by 69 to 87%, mostly too negative, and their energies are unchecked. A second, harder search of 55 random layers found a packing over 0.1 eV lower for 3 of them, by up to 0.3 eV (16%). It moved their changes of work function, which depend strongly on the packing, by about 0.14 eV (12%) on average, and by up to 1.6 eV."], "members": [{"member": "R–COOH → RCOO* + ½ H₂", "rev-vdW-DF2": 0.58, "r²SCAN+rVV10": 0.67, "optB88-vdW": 0.62, "BEEF-vdW": 0.74}, {"member": "R–PO(OH)₂ → RPO₃H* + ½ H₂", "rev-vdW-DF2": 0.65, "r²SCAN+rVV10": 0.76, "optB88-vdW": 0.73, "BEEF-vdW": 0.82}, {"member": "R–SH → RS* + ½ H₂", "rev-vdW-DF2": -0.25, "r²SCAN+rVV10": -0.19, "optB88-vdW": -0.23, "BEEF-vdW": -0.1}], "agreement": {"margin": 0.3, "all methods": {"on_each_member's_sign": {"agree": 2, "disagree": 0, "too_close_to_tell": 1}, "on_each_pair's_order": {"agree": 2, "disagree": 0, "too_close_to_tell": 1}}, "r²SCAN+rVV10 against rev-vdW-DF2": {"on_each_member's_sign": {"agree": 2, "disagree": 0, "too_close_to_tell": 1}, "on_each_pair's_order": {"agree": 2, "disagree": 0, "too_close_to_tell": 1}, "mean_difference": 0.0867, "mean_absolute_difference_as_percent_of_the_mean_size": 17.6, "mean_absolute_difference_in_changes_between_members_as_percent_of_their_mean_size": 5.6}, "optB88-vdW against rev-vdW-DF2": {"on_each_member's_sign": {"agree": 2, "disagree": 0, "too_close_to_tell": 1}, "on_each_pair's_order": {"agree": 2, "disagree": 0, "too_close_to_tell": 1}, "mean_difference": 0.0467, "mean_absolute_difference_as_percent_of_the_mean_size": 9.5, "mean_absolute_difference_in_changes_between_members_as_percent_of_their_mean_size": 6.7}, "BEEF-vdW against rev-vdW-DF2": {"on_each_member's_sign": {"agree": 2, "disagree": 0, "too_close_to_tell": 1}, "on_each_pair's_order": {"agree": 2, "disagree": 0, "too_close_to_tell": 1}, "mean_difference": 0.16, "mean_absolute_difference_as_percent_of_the_mean_size": 32.4, "mean_absolute_difference_in_changes_between_members_as_percent_of_their_mean_size": 2.2}}}]}